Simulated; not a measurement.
{"formula": "PbIrCl6", "space_group": "P-1", "property": "Bader charges", "method": {"name": "r²SCAN+rVV10, with Bader's analysis of the density", "program": "our DFT code", "known_error": "In our tests on over 100 crystals, our DFT code's and VASP's mean charges of an element differed by 0.01 e in the median, and by about 0.3 e at most, in perchlorates, where our DFT code's match a calculation with all the electrons."}, "notes": ["Sites are numbered by element in the order of the structure's list, and are given only where an element's atoms differ by 0.05 e or more.", "A Bader charge is not an oxidation state: in a salt it's usually smaller, and in an alloy it also counts how the atoms share the space.", "Our own script averages the atoms' charges, and gives any maximum of the density on a bond between two like atoms of a non-metal or metalloid to those atoms.", "The values leave out spin–orbit coupling.", "The remaining notes are on the crystal's structure and ground state.", "The ground state's band edges weren't searched for again with spin–orbit coupling, so its gap with that may be too wide. The ground state's two gaps alone don't show whether spin–orbit coupling has inverted the bands.", "Without a U, the gap in r²SCAN+rVV10 of a compound with moments on an open d shell can be several times too narrow.", "The magnetic orders were compared without spin–orbit coupling, which is strong on Ir, and can change which is lowest.", "r²SCAN+rVV10 can choose the wrong magnetic order, or give one to a crystal that really has none."], "caution": "The crystal's structure or ground state is in some doubt; see the notes after the results.", "values": {"mean_charges_e": {"Pb": 1.36, "Ir": 1.23, "Cl": -0.43}, "charges_of_unlike_sites_e": {"Cl1": -0.43, "Cl2": -0.43, "Cl3": -0.47, "Cl4": -0.4, "Cl5": -0.39, "Cl6": -0.47}, "mean_basin_volumes_Å3": {"Pb": 22.8, "Ir": 13.9, "Cl": 27.0}}, "structure": {"cell": {"a": 6.235, "b": 6.3, "c": 10.225, "alpha": 88.15, "beta": 87.53, "gamma": 82.96}, "sites": [["Pb", "2i", 0.0687, 0.4821, 0.7585], ["Ir", "1a", 0, 0, 0], ["Ir", "1h", 0.5, 0.5, 0.5], ["Cl", "2i", 0.0991, 0.0516, 0.2115], ["Cl", "2i", 0.1641, 0.6991, 0.4885], ["Cl", "2i", 0.2059, 0.6625, 0.007], ["Cl", "2i", 0.3002, 0.1462, 0.9152], ["Cl", "2i", 0.3405, 0.2028, 0.5696], ["Cl", "2i", 0.4958, 0.402, 0.2802]], "relaxed_in": "r²SCAN+rVV10", "starting_structure": "a guess, made by putting other elements into another crystal's structure, and relaxing or resizing it with learned potentials"}, "ground_state": {"method": "r²SCAN+rVV10", "program": "our DFT code", "energy_above_hull_meV_per_atom": 0, "magnetic_order": "antiferromagnetic", "kind_of_order_is_decided_in_this_method": false}, "notes_on_the_results": {"notes": ["The remaining notes are on the crystal's structure and ground state.", "The crystal's relaxation began in space group C2/c with 16 atoms in the primitive cell, and didn't keep that symmetry.", "The magnetic order is undecided, since the lowest states are too close to rank with confidence.", "Spin–orbit coupling takes the ground state's largest spin moment from 0.48 to 0.29 μB."]}, "run_times": {"this_property": ["Our DFT code, r²SCAN+rVV10 single point with Bader charges (32 atoms, 128 k-points, spin-polarised): 8.7 min on 16 vCPUs (Intel Xeon)."]}}